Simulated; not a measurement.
{"series": "Single impacts of an atom at 5 eV on a rearranged form of amorphous SiO₂ with F, along the normal, aimed at a point 0.1 Å from the highest Si atom", "what_changes": "the projectile", "about": "These values are gathered from the members' own records, and the series may have further members that aren't given here. A pair of members is compared in the methods that have both. The methods disagree on it if two put it in opposite orders, each by more than any stated margin, and it's otherwise too close to tell if one is within that margin. Signs are counted likewise. A percentage is null where the mean size is within the margin. Agreement between methods doesn't show that they're right.", "quantities": [{"quantity": "the share of its energy that the projectile takes away, in %", "methods_and_checks": ["Each value is from one trajectory of a neutral atom into a slab at rest, by Born–Oppenheimer dynamics in VASP in the functional that is named. It hasn't been checked against measurements. The periodic cells are small, which can change what leaves and the damage. Such cells were tested against much larger ones with Ar, on a learned potential. Where either cell lost an atom off its top, both lost as many in about 70%. The counts of broken bonds differed by 28% of their mean. Bonds are judged by distance."], "members": [{"member": "H", "note": "In r²SCAN: The H is reflected, and keeps 4.43 eV (88.7% of its energy). Nothing else leaves within 82 fs. No bond is left broken or new.", "r²SCAN": 88.7}, {"member": "O", "note": "In r²SCAN: The O stays, and once relaxed lies 0.4 Å above the host's top, bonded to 1 Si and 1 O (1.45 to 1.66 Å). Nothing leaves within 233 fs. Once relaxed, atoms of the slab that have moved by over 1 Å: none. The furthest move is 0.93 Å. Bonds between its remaining atoms that are broken: 1 Si–O. New ones: none. Its own record lists a doubt.", "r²SCAN": 0.0}, {"member": "F", "note": "In r²SCAN: The F stays, and once relaxed lies 1.9 Å above the host's top, bonded to 1 Si (1.58 Å). Nothing leaves within 236 fs. Once relaxed, atoms of the slab that have moved by over 1 Å: 1 Si (it began 0.4 Å beneath the host's top). The furthest move is 1.07 Å. Bonds between its remaining atoms that are broken: 1 Si–O. New ones: none.", "r²SCAN": 0.0}, {"member": "Cl", "note": "In r²SCAN: The Cl is reflected, and keeps 0.89 eV (17.7% of its energy). Nothing else leaves within 289 fs. No bond is left broken or new.", "r²SCAN": 17.7}]}, {"quantity": "the projectile's greatest depth beneath the host's highest atom, in Å", "methods_and_checks": ["Each value is from one trajectory of a neutral atom into a slab at rest, by Born–Oppenheimer dynamics in VASP in the functional that is named. It hasn't been checked against measurements."], "members": [{"member": "H", "r²SCAN": -0.8}, {"member": "O", "note": "Its own record lists a doubt.", "r²SCAN": -0.08}, {"member": "F", "r²SCAN": -0.71}, {"member": "Cl", "r²SCAN": -1.33}]}, {"quantity": "the greatest kinetic energy of any of the slab's atoms, in eV", "methods_and_checks": ["Each value is from one trajectory of a neutral atom into a slab at rest, by Born–Oppenheimer dynamics in VASP in the functional that is named. It hasn't been checked against measurements."], "members": [{"member": "H", "r²SCAN": 0.29}, {"member": "O", "note": "Its own record lists a doubt.", "r²SCAN": 1.65}, {"member": "F", "r²SCAN": 2.56}, {"member": "Cl", "r²SCAN": 2.27}]}, {"quantity": "the potential energy at the step with the greatest force on the projectile, in eV", "methods_and_checks": ["Single points in VASP on structures from one r²SCAN trajectory for each member, counted from the slab at rest and the projectile far away. All the methods share those structures, and what an impact leaves is partly chance, so their agreement doesn't make a jump between members a trend. No such energy has been checked against a measurement."], "members": [{"member": "H", "r²SCAN": 2.54, "r²SCAN+rVV10": 2.51, "PBEsol": 2.28, "RPBE": 2.64}, {"member": "O", "note": "Its own record lists a doubt.", "r²SCAN": 1.76, "r²SCAN+rVV10": 1.71, "PBEsol": 1.34, "RPBE": 1.8}, {"member": "F", "r²SCAN": 1.69, "r²SCAN+rVV10": 1.64, "PBEsol": 1.24, "RPBE": 1.78}, {"member": "Cl", "r²SCAN": 1.61, "r²SCAN+rVV10": 1.54, "PBEsol": 1.29, "RPBE": 1.8}], "agreement": {"margin": 0.2, "all methods": {"on_each_member's_sign": {"agree": 4, "disagree": 0}, "on_each_pair's_order": {"agree": 3, "disagree": 0, "too_close_to_tell": 3}}, "r²SCAN+rVV10 against r²SCAN": {"on_each_member's_sign": {"agree": 4, "disagree": 0}, "on_each_pair's_order": {"agree": 3, "disagree": 0, "too_close_to_tell": 3}, "mean_difference": -0.05, "mean_absolute_difference_as_percent_of_the_mean_size": 2.6, "mean_absolute_difference_in_changes_between_members_as_percent_of_their_mean_size": 4.2}, "PBEsol against r²SCAN": {"on_each_member's_sign": {"agree": 4, "disagree": 0}, "on_each_pair's_order": {"agree": 3, "disagree": 0, "too_close_to_tell": 3}, "mean_difference": -0.363, "mean_absolute_difference_as_percent_of_the_mean_size": 19.1, "mean_absolute_difference_in_changes_between_members_as_percent_of_their_mean_size": 23.4}, "RPBE against r²SCAN": {"on_each_member's_sign": {"agree": 4, "disagree": 0}, "on_each_pair's_order": {"agree": 3, "disagree": 0, "too_close_to_tell": 3}, "mean_difference": 0.105, "mean_absolute_difference_as_percent_of_the_mean_size": 5.5, "mean_absolute_difference_in_changes_between_members_as_percent_of_their_mean_size": 16.1}}}, {"quantity": "the lasting energy of the relaxed slab and of all that left it, in eV", "methods_and_checks": ["Single points in VASP on structures from one r²SCAN trajectory for each member, counted from the slab at rest and the projectile far away. All the methods share those structures, and what an impact leaves is partly chance, so their agreement doesn't make a jump between members a trend. No such energy has been checked against a measurement. The periodic cells are small, which can change what leaves and the damage. Such cells were tested against much larger ones with Ar, on a learned potential. Where either cell lost an atom off its top, both lost as many in about 70%. The counts of broken bonds differed by 28% of their mean. Bonds are judged by distance."], "members": [{"member": "H", "note": "No bond is left broken or new."}, {"member": "O", "note": "Its own record lists a doubt.", "r²SCAN": -0.97, "r²SCAN+rVV10": -1.01, "PBEsol": -1.75, "RPBE": -1.18}, {"member": "F", "r²SCAN": -1.25, "r²SCAN+rVV10": -1.23, "PBEsol": -1.33, "RPBE": -1.28}, {"member": "Cl", "note": "No bond is left broken or new."}], "agreement": {"margin": 0.3, "all methods": {"on_each_member's_sign": {"agree": 2, "disagree": 0}, "on_each_pair's_order": {"agree": 0, "disagree": 0, "too_close_to_tell": 1}}, "r²SCAN+rVV10 against r²SCAN": {"on_each_member's_sign": {"agree": 2, "disagree": 0}, "on_each_pair's_order": {"agree": 0, "disagree": 0, "too_close_to_tell": 1}, "mean_difference": -0.01, "mean_absolute_difference_as_percent_of_the_mean_size": 2.7, "mean_absolute_difference_in_changes_between_members_as_percent_of_their_mean_size": null}, "PBEsol against r²SCAN": {"on_each_member's_sign": {"agree": 2, "disagree": 0}, "on_each_pair's_order": {"agree": 0, "disagree": 0, "too_close_to_tell": 1}, "mean_difference": -0.43, "mean_absolute_difference_as_percent_of_the_mean_size": 38.7, "mean_absolute_difference_in_changes_between_members_as_percent_of_their_mean_size": null}, "RPBE against r²SCAN": {"on_each_member's_sign": {"agree": 2, "disagree": 0}, "on_each_pair's_order": {"agree": 0, "disagree": 0, "too_close_to_tell": 1}, "mean_difference": -0.12, "mean_absolute_difference_as_percent_of_the_mean_size": 10.8, "mean_absolute_difference_in_changes_between_members_as_percent_of_their_mean_size": null}}}]}